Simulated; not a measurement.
{"subject": "Diffusion of P along the Σ3 (112)[1-10] symmetric tilt boundary of Rh (fcc)", "series": ["Solutes and the host's own atoms diffusing along the Σ3 (112)[1-10] symmetric tilt boundary of Rh (fcc), in which the moving element changes", "Diffusion of P along grain boundaries of Rh (fcc), in which the boundary changes", "Diffusion of P along the Σ3 (112)[1-10] symmetric tilt boundary of metals, in which the host changes"], "method": "Plane-wave PAW r²SCAN, at a cutoff of 450 eV, with no spin–orbit coupling, zero-point energy, tunnelling or entropy. The periodic cell has 128 sites and one defect, 8.5 Å from its images. Its size is fixed, as are the atoms at its second boundary, 12.6 Å away. The perfect crystal's cell has 108 sites, and meshes that are about as dense. A learned potential proposed the defect's forms and the hops between them, some of several atoms at once, within about 4.5 Å of the boundary. An optimiser of ours then relaxed on r²SCAN's forces the forms that might be lowest, and the forms and saddles of the lowest routes, aiming at 0.03 eV/Å, on 5 k-points and with a Gaussian smearing of 0.25 eV. Those runs had no spin. It passed by those of the host's hops that the potential, corrected by the case's DFT results, put about 0.3 eV or more under their route's top. Hops in which atoms pass from site to site in a ring round the cell were left out. Each relaxed hop was traced from end to end, in steps that move no atom by more than about 1 Å, so a short one may have no points but its ends and its top. No frequencies were calculated. Each energy is a single point on 33 k-points, with a search for lower electronic states, extrapolated from a smearing of 0.15 eV. There the program solves a few k-points and interpolates to the rest, and the search's trials take a coarser mesh. The other methods are such single points on r²SCAN's deciding structures, on 33 k-points, scaled to their own volume of Rh: PBEsol (360 eV, lengths × 0.9943) and RPBE (360 eV, lengths × 1.0142). Lengths, charges and moments are r²SCAN's. A route is a chain of hops that carries P on without end, at least partly along the named direction, and its migration barrier is its highest point over that defect's lowest form. A guest and its vacancy or extra atom travel together, within about half the cell's width, so routes on which they part are left out. Each activation energy counts from the lowest state in its own cell, so where the boundary binds the mover it can have a higher one than the crystal and still carry more. An activation energy adds the cost of forming that defect from the lowest state of P in the same cell, with the host's atoms taken from or given to the perfect crystal.", "known_errors": "In random cases without a gap, a second search, twice as hard and on another potential, changed the easiest direction's value by 0.03 eV on average (2% of the mean value), and by over 0.1 eV in 4 of 32, and the other direction's by 0.02 eV on average (1% of the mean value), and by over 0.1 eV in 3 of 32. In tests, mostly of metals' grain boundaries, a new search in a cell of about twice the area changed the easiest direction's value by 0.15 eV on average (8% of the mean value), and by over 0.1 eV in 7 of 12, and the other direction's by 0.13 eV on average (6% of the mean value), and by over 0.1 eV in 3 of 11. One ordered boundary or interface at 0 K isn't a real one, which is more disordered and has many routes.", "lab_check": "This sort missed its lab check, of activation energies in metals. Differences between guests in one metal were off by 0.41 eV, or 148% of their measured size. Differences between metals' self-diffusion were off by 0.50 eV, or 54% of their measured size. Most guests' measurements are of the triple product, which includes segregation, and were compared with the route's top over the guest in the perfect crystal. The median of three of our higher-energy boundaries stood for a polycrystal. Each was taken in its easiest direction, though a real polycrystal needs the harder ones too.", "clean_boundary": {"method": "r²SCAN", "crystal": "fcc", "sigma": 3, "disorientation_deg": 60.0, "energy_J_m2": 0.969, "excess_volume_A": 0.21, "work_of_separation_J_m2": 4.25, "roomiest_hole_radius_A": 2.03, "roomiest_hole_radius_in_the_bulk_A": 1.9, "repeat_in_coincidence_cells": 1, "found_by": "A search of 2,551 trials on interatomic potentials, ranked by the learned PET-MAD, varied the grains' slide, the boundary's number of atoms and its repeat, at the crystal's composition. r²SCAN relaxed the lowest candidates, and this is the lowest of those that ended soundly, or the simplest that ties with it."}, "in_the_perfect_crystal": [{"defect": "P on a site", "searched": {"PET-MAD": {"starts": 5, "forms": 1}, "r²SCAN": {"forms": 1}}, "forms": [{"form": "A", "P": {"neighbours_A": {"Rh": [2.61, 2.62, 2.63, 2.64, 2.65, 2.67, 2.67, 2.68, 2.68, 2.7, 2.71, 2.71]}, "next_atom_beyond_those_A": 3.76, "Voronoi_volume_A3": 13.4, "from_the_nearest_Rh_site_A": 0.06, "Bader_charge_e": -0.1}, "over_the_lowest_form_eV": {"r²SCAN": 0.0}}], "lowest_form_over_the_lowest_state_of_P_here_eV": {"r²SCAN": 0.0, "PBEsol": 0.0, "RPBE": 0.0}}, {"defect": "P in place of Rh, with one Rh vacancy", "searched": {"PET-MAD": {"starts": 20, "forms": 6, "paths": 21}, "r²SCAN": {"forms": 1, "paths": 2, "further_tops_looked_at": 1}}, "forms": [{"form": "A", "P": {"neighbours_A": {"Rh": [2.26, 2.26, 2.27, 2.27]}, "next_atom_beyond_those_A": 3.0, "Voronoi_volume_A3": 16.0, "from_the_nearest_Rh_site_A": 1.34, "Bader_charge_e": 0.22}, "emptiest_Rh_site_before_it_was_emptied": {"neighbours_A": {"Rh": [2.69, 2.69, 2.69, 2.69, 2.69, 2.69, 2.69, 2.69, 2.69, 2.69, 2.69, 2.69]}, "next_atom_beyond_those_A": 3.8, "Voronoi_volume_A3": 13.7}, "nearest_atom_to_that_site_now_A": 1.35, "P_to_that_A": 1.35, "over_the_lowest_form_eV": {"r²SCAN": 0.0}}], "lowest_form_over_the_lowest_state_of_P_here_eV": {"r²SCAN": 1.33, "PBEsol": 1.72, "RPBE": 1.25}, "main_hops": [{"hop": 1, "between_forms": ["A", "A"], "atoms_that_move_A": [["Rh", 2.58], ["Rh", 2.58], ["P", 1.9]], "P_at_the_top": {"neighbours_A": {"Rh": [2.22, 2.33, 2.33, 2.4, 2.4, 2.63, 2.67, 2.67]}, "next_atom_beyond_those_A": 2.9, "Voronoi_volume_A3": 12.1, "Bader_charge_e": 0.1}, "top_over_its_two_ends_eV": {"r²SCAN": [0.74, 0.74]}, "top_over_the_lowest_form_eV": {"r²SCAN": 0.74}}], "lowest_route_in_any_direction": {"hops_in_a_repeat": 2, "repeat_A": 3.8, "highest_hop": 1, "migration_barrier_eV": {"r²SCAN": 0.74, "PBEsol": 0.79, "RPBE": 0.65}}}, {"defect": "P as an interstitial, or on a site beside an interstitial Rh atom", "searched": {"PET-MAD": {"starts": 41, "forms": 2, "paths": 21}, "r²SCAN": {"forms": 2, "paths": 3}}, "forms": [{"form": "A", "P": {"neighbours_A": {"Rh": [2.15, 2.15, 2.15, 2.15, 2.15, 2.15]}, "next_atom_beyond_those_A": 3.33, "Voronoi_volume_A3": 9.9, "from_the_nearest_Rh_site_A": 1.9, "Bader_charge_e": 0.57}, "over_the_lowest_form_eV": {"r²SCAN": 0.0}}, {"form": "B", "P": {"neighbours_A": {"Rh": [2.06, 2.06, 2.06, 2.06]}, "next_atom_beyond_those_A": 3.16, "Voronoi_volume_A3": 11.9, "from_the_nearest_Rh_site_A": 1.64, "Bader_charge_e": 0.93}, "over_the_lowest_form_eV": {"r²SCAN": 2.03}}], "lowest_form_over_the_lowest_state_of_P_here_eV": {"r²SCAN": 1.03, "PBEsol": 1.43, "RPBE": 0.8}, "main_hops": [{"hop": 1, "between_forms": ["A", "B"], "atoms_that_move_A": [["P", 1.64]], "P_at_the_top": {"neighbours_A": {"Rh": [2.03, 2.03, 2.03, 2.19]}, "next_atom_beyond_those_A": 2.81, "Voronoi_volume_A3": 11.4, "Bader_charge_e": 0.9}, "top_over_its_two_ends_eV": {"r²SCAN": [2.13, 0.11]}, "top_over_the_lowest_form_eV": {"r²SCAN": 2.13}}], "lowest_route_in_any_direction": {"hops_in_a_repeat": 2, "repeat_A": 2.69, "highest_hop": 1, "migration_barrier_eV": {"r²SCAN": 2.13, "PBEsol": 2.21, "RPBE": 1.97}}}], "at_the_boundary": [{"defect": "P on a site", "searched": {"PET-MAD": {"starts": 22, "forms": 6}, "r²SCAN": {"forms": 2}}, "forms": [{"form": "A", "P": {"height_A": 1.41, "neighbours_A": {"Rh": [2.47, 2.47, 2.54, 2.54, 2.56, 2.57, 2.59, 2.59, 2.67, 2.79, 2.79]}, "next_atom_beyond_those_A": 3.62, "Voronoi_volume_A3": 12.8, "from_the_nearest_Rh_site_A": 0.11, "Bader_charge_e": -0.08}, "over_the_lowest_form_eV": {"r²SCAN": 0.0}}, {"form": "B", "P": {"height_A": 0.65, "neighbours_A": {"Rh": [2.41, 2.48, 2.49, 2.54, 2.54, 2.6, 2.61, 2.76, 2.76, 2.94]}, "next_atom_beyond_those_A": 3.39, "Voronoi_volume_A3": 13.7, "from_the_nearest_Rh_site_A": 0.19, "Bader_charge_e": -0.06}, "over_the_lowest_form_eV": {"r²SCAN": 0.02}}], "lowest_form_over_the_lowest_state_of_P_here_eV": {"r²SCAN": 0.66, "PBEsol": 0.52, "RPBE": 0.7}}, {"defect": "P in place of Rh, with one Rh vacancy", "searched": {"PET-MAD": {"starts": 148, "forms": 122, "paths": 276}, "r²SCAN": {"forms": 9, "paths": 8, "further_tops_looked_at": 1}}, "forms": [{"form": "A", "P": {"height_A": 1.46, "neighbours_A": {"Rh": [2.39, 2.41, 2.41, 2.42, 2.46, 2.51, 2.54, 2.75, 2.76, 2.88]}, "next_atom_beyond_those_A": 3.49, "Voronoi_volume_A3": 12.6, "from_the_nearest_Rh_site_A": 0.26, "Bader_charge_e": -0.03}, "emptiest_Rh_site_before_it_was_emptied": {"height_A": 1.35, "neighbours_A": {"Rh": [2.59, 2.59, 2.64, 2.64, 2.64, 2.66, 2.66, 2.67, 2.67, 2.69, 2.69]}, "next_atom_beyond_those_A": 3.71, "Voronoi_volume_A3": 13.8}, "nearest_atom_to_that_site_now_A": 2.28, "P_to_that_A": 2.61, "over_the_lowest_form_eV": {"r²SCAN": 0.0}}, {"form": "B", "P": {"height_A": 0.66, "neighbours_A": {"Rh": [2.27, 2.3, 2.32, 2.41, 2.47, 2.53, 2.68, 2.71]}, "next_atom_beyond_those_A": 3.05, "Voronoi_volume_A3": 12.7, "from_the_nearest_Rh_site_A": 0.5, "Bader_charge_e": 0.08}, "emptiest_Rh_site_before_it_was_emptied": {"height_A": 0.53, "neighbours_A": {"Rh": [2.59, 2.59, 2.64, 2.64, 2.65, 2.65, 2.66, 2.69, 2.69, 2.72]}, "next_atom_beyond_those_A": 3.46, "Voronoi_volume_A3": 14.6}, "nearest_atom_to_that_site_now_A": 1.8, "P_to_that_A": 2.99, "host_atoms_well_off_their_sites": 1, "over_the_lowest_form_eV": {"r²SCAN": 0.03}}, {"form": "C", "P": {"height_A": 0.25, "neighbours_A": {"Rh": [2.25, 2.28, 2.31, 2.33]}, "next_atom_beyond_those_A": 2.91, "Voronoi_volume_A3": 15.9, "from_the_nearest_Rh_site_A": 1.41, "Bader_charge_e": 0.13}, "emptiest_Rh_site_before_it_was_emptied": {"height_A": 1.35, "neighbours_A": {"Rh": [2.59, 2.59, 2.64, 2.64, 2.64, 2.66, 2.66, 2.67, 2.67, 2.69, 2.69]}, "next_atom_beyond_those_A": 3.71, "Voronoi_volume_A3": 13.8}, "nearest_atom_to_that_site_now_A": 1.58, "P_to_that_A": 1.58, "over_the_lowest_form_eV": {"r²SCAN": 0.33}}, {"form": "D", "P": {"height_A": 0.55, "neighbours_A": {"Rh": [2.4, 2.45, 2.46, 2.49, 2.51, 2.51, 2.66, 2.75, 2.91]}, "next_atom_beyond_those_A": 3.51, "Voronoi_volume_A3": 14.1, "from_the_nearest_Rh_site_A": 0.14, "Bader_charge_e": -0.04}, "emptiest_Rh_site_before_it_was_emptied": {"height_A": 1.35, "neighbours_A": {"Rh": [2.59, 2.59, 2.64, 2.64, 2.64, 2.66, 2.66, 2.67, 2.67, 2.69, 2.69]}, "next_atom_beyond_those_A": 3.71, "Voronoi_volume_A3": 13.8}, "nearest_atom_to_that_site_now_A": 2.48, "P_to_that_A": 2.6, "over_the_lowest_form_eV": {"r²SCAN": 0.36}}, {"form": "E", "P": {"height_A": 1.41, "neighbours_A": {"Rh": [2.26, 2.39, 2.4, 2.42, 2.48, 2.53, 2.71, 2.72]}, "next_atom_beyond_those_A": 2.92, "Voronoi_volume_A3": 13.1, "from_the_nearest_Rh_site_A": 0.31, "Bader_charge_e": 0.03}, "emptiest_Rh_site_before_it_was_emptied": {"height_A": 0.53, "neighbours_A": {"Rh": [2.59, 2.59, 2.64, 2.64, 2.65, 2.65, 2.66, 2.69, 2.69, 2.72]}, "next_atom_beyond_those_A": 3.46, "Voronoi_volume_A3": 14.6}, "nearest_atom_to_that_site_now_A": 2.28, "P_to_that_A": 2.51, "over_the_lowest_form_eV": {"r²SCAN": 0.39}}, {"form": "F", "P": {"height_A": 0.83, "neighbours_A": {"Rh": [2.17, 2.24, 2.28, 2.28, 2.31]}, "next_atom_beyond_those_A": 3.07, "Voronoi_volume_A3": 14.4, "from_the_nearest_Rh_site_A": 1.63, "Bader_charge_e": 0.26}, "emptiest_Rh_site_before_it_was_emptied": {"height_A": 0.53, "neighbours_A": {"Rh": [2.59, 2.59, 2.64, 2.64, 2.65, 2.65, 2.66, 2.69, 2.69, 2.72]}, "next_atom_beyond_those_A": 3.46, "Voronoi_volume_A3": 14.6}, "nearest_atom_to_that_site_now_A": 1.63, "P_to_that_A": 1.63, "host_atoms_well_off_their_sites": 1, "over_the_lowest_form_eV": {"r²SCAN": 0.4}}, {"form": "G", "P": {"height_A": 1.43, "neighbours_A": {"Rh": [2.49, 2.5, 2.5, 2.51, 2.52, 2.52, 2.56, 2.66, 2.75, 2.77]}, "next_atom_beyond_those_A": 3.57, "Voronoi_volume_A3": 13.8, "from_the_nearest_Rh_site_A": 0.14, "Bader_charge_e": -0.09}, "emptiest_Rh_site_before_it_was_emptied": {"height_A": 0.53, "neighbours_A": {"Rh": [2.59, 2.59, 2.64, 2.64, 2.65, 2.65, 2.66, 2.69, 2.69, 2.72]}, "next_atom_beyond_those_A": 3.46, "Voronoi_volume_A3": 14.6}, "nearest_atom_to_that_site_now_A": 2.49, "P_to_that_A": 2.77, "over_the_lowest_form_eV": {"r²SCAN": 0.47}}], "lowest_form_over_the_lowest_state_of_P_here_eV": {"r²SCAN": 1.63, "PBEsol": 1.66, "RPBE": 1.59}, "main_hops": [{"hop": 1, "between_forms": ["D", "D"], "atoms_that_move_A": [["Rh", 2.24]], "Rh_at_the_top": {"height_A": 1.0, "neighbours_A": {"P": [2.18], "Rh": [2.47, 2.66, 2.71, 2.71, 2.89, 2.96, 2.97, 3.01]}, "next_atom_beyond_those_A": 3.46, "Voronoi_volume_A3": 17.1, "Bader_charge_e": -0.07}, "top_over_its_two_ends_eV": {"r²SCAN": [0.23, 0.23]}, "top_over_the_lowest_form_eV": {"r²SCAN": 0.59}}, {"hop": 2, "between_forms": ["B", "F"], "atoms_that_move_A": [["P", 1.69]], "P_at_the_top": {"height_A": 0.77, "neighbours_A": {"Rh": [2.18, 2.24, 2.29, 2.29]}, "next_atom_beyond_those_A": 2.82, "Voronoi_volume_A3": 15.3, "Bader_charge_e": 0.2}, "top_over_its_two_ends_eV": {"r²SCAN": [0.56, 0.19]}, "top_over_the_lowest_form_eV": {"r²SCAN": 0.59}}, {"hop": 3, "between_forms": ["B", "D"], "atoms_that_move_A": [["Rh", 1.67]], "Rh_at_the_top": {"height_A": 0.47, "neighbours_A": {"P": [2.32], "Rh": [2.58, 2.58, 2.63, 2.66, 2.84, 3.02, 3.06]}, "next_atom_beyond_those_A": 3.16, "Voronoi_volume_A3": 17.0, "Bader_charge_e": 0.01}, "top_over_its_two_ends_eV": {"r²SCAN": [0.56, 0.23]}, "top_over_the_lowest_form_eV": {"r²SCAN": 0.59}}, {"hop": 4, "between_forms": ["G", "C"], "atoms_that_move_A": [["P", 1.71]], "P_at_the_top": {"height_A": 0.84, "neighbours_A": {"Rh": [2.28, 2.35, 2.35, 2.51, 2.58]}, "next_atom_beyond_those_A": 2.95, "Voronoi_volume_A3": 15.8, "Bader_charge_e": 0.03}, "top_over_its_two_ends_eV": {"r²SCAN": [0.22, 0.37]}, "top_over_the_lowest_form_eV": {"r²SCAN": 0.7}}, {"hop": 5, "between_forms": ["A", "E"], "atoms_that_move_A": [["Rh", 2.33]], "Rh_at_the_top": {"height_A": 0.54, "neighbours_A": {"P": [2.33], "Rh": [2.5, 2.58, 2.59, 2.8, 2.92]}, "next_atom_beyond_those_A": 3.08, "Voronoi_volume_A3": 17.4, "Bader_charge_e": 0.02}, "top_over_its_two_ends_eV": {"r²SCAN": [0.92, 0.53]}, "top_over_the_lowest_form_eV": {"r²SCAN": 0.92}}], "lowest_route_along_[1-10]": {"hops_in_a_repeat": 5, "repeat_A": {"[1-10]": 2.69, "[11-1]": 0.0}, "highest_hop": 3, "migration_barrier_eV": {"r²SCAN": 0.59, "PBEsol": 0.75, "RPBE": 0.54}}, "lowest_route_along_[11-1]": {"hops_in_a_repeat": 14, "repeat_A": {"[1-10]": 0.0, "[11-1]": 6.58}, "highest_hop": 5, "migration_barrier_eV": {"r²SCAN": 0.92, "PBEsol": 1.01, "RPBE": 0.83}}}, {"defect": "P as an interstitial, or on a site beside an interstitial Rh atom", "searched": {"PET-MAD": {"starts": 133, "forms": 23, "paths": 77}, "r²SCAN": {"forms": 1, "paths": 2, "further_tops_looked_at": 4}}, "forms": [{"form": "A", "P": {"height_A": 0.47, "neighbours_A": {"Rh": [2.19, 2.2, 2.2, 2.31, 2.31, 2.36, 2.36]}, "next_atom_beyond_those_A": 2.77, "Voronoi_volume_A3": 10.5, "from_the_nearest_Rh_site_A": 1.95, "Bader_charge_e": 0.26}, "over_the_lowest_form_eV": {"r²SCAN": 0.0}}], "lowest_form_over_the_lowest_state_of_P_here_eV": {"r²SCAN": 0.0, "PBEsol": 0.0, "RPBE": 0.0}, "main_hops": [{"hop": 1, "between_forms": ["A", "A"], "atoms_that_move_A": [["P", 2.69]], "P_at_the_top": {"height_A": 0.29, "neighbours_A": {"Rh": [2.11, 2.17, 2.17, 2.23, 2.24]}, "next_atom_beyond_those_A": 3.18, "Voronoi_volume_A3": 12.3, "Bader_charge_e": 0.43}, "top_over_its_two_ends_eV": {"r²SCAN": [1.18, 1.18]}, "top_over_the_lowest_form_eV": {"r²SCAN": 1.18}}, {"hop": 2, "between_forms": ["A", "A"], "atoms_that_move_A": [["P", 3.42]], "P_at_the_top": {"height_A": 0.2, "neighbours_A": {"Rh": [2.19, 2.24, 2.28, 2.31, 2.47]}, "next_atom_beyond_those_A": 2.74, "Voronoi_volume_A3": 13.4, "Bader_charge_e": 0.18}, "top_over_its_two_ends_eV": {"r²SCAN": [3.0, 3.0]}, "top_over_the_lowest_form_eV": {"r²SCAN": 3.0}}], "lowest_route_along_[1-10]": {"hops_in_a_repeat": 1, "repeat_A": {"[1-10]": 2.69, "[11-1]": 0.0}, "highest_hop": 1, "migration_barrier_eV": {"r²SCAN": 1.18, "PBEsol": 1.27, "RPBE": 1.1}}, "lowest_route_along_[11-1]": {"hops_in_a_repeat": 2, "repeat_A": {"[1-10]": 0.0, "[11-1]": 6.58}, "highest_hop": 2, "migration_barrier_eV": {"r²SCAN": 3.0, "PBEsol": 3.18, "RPBE": 2.8}}}], "result": {"in the perfect crystal": {"carried_in_r²SCAN_by": "P in place of Rh, with one Rh vacancy", "activation_energy_eV": {"r²SCAN": 2.07, "PBEsol": 2.51, "RPBE": 1.89}}, "along [1-10]": {"carried_in_r²SCAN_by": "P as an interstitial, or on a site beside an interstitial Rh atom", "activation_energy_eV": {"r²SCAN": 1.18, "PBEsol": 1.27, "RPBE": 1.1}}, "along [11-1]": {"carried_in_r²SCAN_by": "P in place of Rh, with one Rh vacancy", "activation_energy_eV": {"r²SCAN": 2.55, "PBEsol": 2.67, "RPBE": 2.42}}, "segregation_energy_eV_negative_if_bound": {"r²SCAN": -1.41, "PBEsol": -1.27, "RPBE": -1.41}, "easiest_top_over_the_lowest_state_in_the_perfect_crystal_eV": {"r²SCAN": -0.22, "PBEsol": 0.0, "RPBE": -0.31}, "easiest_direction_less_the_perfect_crystal_eV": {"r²SCAN": -0.89, "PBEsol": -1.24, "RPBE": -0.8}, "agreement": "The methods agree on the sign. In r²SCAN, PBEsol and RPBE the activation energy is lower along the boundary. They span 0.44 eV, or 35% of the largest.", "with_the_segregation_energy_counted": {"about": "That difference plus the segregation energy is the change in the activation energy of the flux of P, while it's dilute and in equilibrium with the perfect crystal. A strongly bound one soon fills its sites, and then gains less.", "easiest_direction_less_the_perfect_crystal_eV": {"r²SCAN": -2.29, "PBEsol": -2.51, "RPBE": -2.2}, "agreement": "The methods agree on the sign. In r²SCAN, PBEsol and RPBE that flux has a lower activation energy along the boundary. They span 0.31 eV, or 12% of the largest."}, "log10_rates": {"about": "The common logarithm of (kT/h) exp(−E/kT), per second, with that activation energy as E. The prefactor is assumed, and entropies and correlation are left out, so it may be off by a few powers of ten.", "at_100_C": {"easiest direction": {"r²SCAN": -3.0, "PBEsol": -4.3, "RPBE": -2.0, "spread": 2.3}, "perfect crystal": {"r²SCAN": -15.1, "PBEsol": -21.0, "RPBE": -12.6, "spread": 8.4}}, "at_400_C": {"easiest direction": {"r²SCAN": 4.3, "PBEsol": 3.6, "RPBE": 4.9, "spread": 1.3}, "perfect crystal": {"r²SCAN": -2.4, "PBEsol": -5.6, "RPBE": -1.0, "spread": 4.6}}}}, "structures": {"of": "P as an interstitial, or on a site beside an interstitial Rh atom, at the boundary, relaxed in r²SCAN", "cell_A": [[5.3749, 6.5829, 0.0], [-5.3749, 6.5829, 0.0], [0.0, 0.0, 25.2378]], "boundary_at_z_A": 12.62, "symbols": "Rh Rh Rh Rh Rh Rh Rh Rh Rh Rh Rh Rh Rh Rh Rh Rh Rh Rh Rh Rh Rh Rh Rh Rh Rh Rh Rh Rh Rh Rh Rh Rh Rh Rh Rh Rh Rh Rh Rh Rh Rh Rh Rh Rh Rh Rh Rh Rh Rh Rh Rh Rh Rh Rh Rh Rh Rh Rh Rh Rh Rh Rh Rh Rh Rh Rh Rh Rh Rh Rh Rh Rh Rh Rh Rh Rh Rh Rh Rh Rh Rh Rh Rh Rh Rh Rh Rh Rh Rh Rh Rh Rh Rh Rh Rh Rh Rh Rh Rh Rh Rh Rh Rh Rh Rh Rh Rh Rh Rh Rh Rh Rh Rh Rh Rh Rh Rh Rh Rh Rh Rh Rh Rh Rh Rh Rh Rh Rh P", "lowest_form_A": [[-2.02, 8.16, 0.53], [-0.67, 12.62, 1.35], [-2.02, 10.4, 1.97], [-2.02, 7.1, 23.27], [-0.67, 9.33, 23.89], [-2.02, 11.45, 24.7], [0.67, 1.58, 0.53], [2.02, 6.04, 1.35], [0.67, 3.81, 1.97], [0.67, 0.52, 23.27], [2.02, 2.74, 23.89], [0.67, 4.87, 24.7], [0.67, 8.16, 0.53], [2.02, 12.62, 1.35], [0.67, 10.4, 1.97], [0.67, 7.1, 23.27], [2.02, 9.33, 23.89], [0.67, 11.45, 24.7], [3.36, 8.16, 0.53], [4.7, 12.62, 1.35], [3.36, 10.4, 1.97], [3.36, 7.1, 23.27], [4.7, 9.33, 23.89], [3.36, 11.45, 24.7], [-0.67, 8.23, 2.81], [-2.02, 12.61, 3.62], [-0.67, 10.42, 4.32], [-2.02, 8.24, 5.13], [-0.68, 12.62, 5.91], [-2.02, 10.43, 6.64], [-0.67, 8.24, 7.45], [-2.02, 12.64, 8.25], [-0.68, 10.45, 8.94], [-0.68, 12.66, 10.62], [-2.02, 10.45, 11.25], [-0.65, 8.35, 12.14], [-0.68, 11.57, 13.16], [-2.02, 7.25, 14.17], [-0.65, 9.38, 14.64], [-2.02, 11.53, 15.46], [-0.64, 7.13, 16.34], [-2.02, 9.33, 16.99], [-0.68, 11.52, 17.8], [-2.02, 7.13, 18.61], [-0.67, 9.33, 19.31], [-2.02, 11.52, 20.11], [-0.67, 7.12, 20.92], [-2.02, 9.31, 21.61], [-0.67, 11.52, 22.44], [2.02, 1.65, 2.81], [0.67, 6.02, 3.63], [2.02, 3.84, 4.32], [0.67, 1.65, 5.13], [2.02, 6.04, 5.91], [0.68, 3.84, 6.64], [2.02, 1.66, 7.45], [0.69, 6.06, 8.2], [2.02, 3.86, 8.94], [0.65, 1.66, 9.76], [2.02, 6.07, 10.62], [0.7, 3.83, 11.23], [1.99, 1.77, 12.14], [2.02, 4.99, 13.16], [0.65, 0.55, 14.01], [1.99, 2.8, 14.64], [0.67, 4.94, 15.48], [1.99, 0.55, 16.34], [0.67, 2.75, 16.99], [2.02, 4.94, 17.8], [0.66, 0.55, 18.61], [2.01, 2.75, 19.31], [0.67, 4.94, 20.11], [2.01, 0.54, 20.92], [0.67, 2.73, 21.61], [2.02, 4.93, 22.44], [2.02, 8.23, 2.8], [0.67, 12.61, 3.63], [2.01, 10.42, 4.32], [0.67, 8.23, 5.13], [2.01, 12.63, 5.92], [0.67, 10.42, 6.64], [2.02, 8.24, 7.44], [0.65, 12.64, 8.2], [2.01, 10.44, 8.93], [0.69, 8.24, 9.76], [1.93, 12.6, 10.52], [0.64, 10.42, 11.23], [2.01, 8.3, 12.09], [1.95, 11.5, 13.18], [0.7, 7.13, 14.01], [2.03, 9.34, 14.64], [0.67, 11.53, 15.48], [2.02, 7.14, 16.3], [0.67, 9.34, 16.99], [2.01, 11.52, 17.81], [0.68, 7.13, 18.61], [2.02, 9.33, 19.31], [0.67, 11.52, 20.11], [2.02, 7.12, 20.93], [0.67, 9.31, 21.61], [2.02, 11.52, 22.43], [4.7, 8.23, 2.8], [3.36, 12.61, 3.63], [4.7, 10.42, 4.32], [3.36, 8.24, 5.13], [4.71, 12.63, 5.92], [3.36, 10.42, 6.64], [4.7, 8.24, 7.44], [3.36, 12.64, 8.21], [4.7, 10.44, 8.94], [3.36, 8.23, 9.78], [4.79, 12.6, 10.52], [3.36, 10.39, 11.24], [4.71, 8.3, 12.09], [4.77, 11.5, 13.18], [3.36, 7.13, 13.97], [4.69, 9.34, 14.64], [3.36, 11.51, 15.51], [4.7, 7.14, 16.3], [3.36, 9.33, 17.0], [4.71, 11.52, 17.81], [3.36, 7.13, 18.6], [4.7, 9.33, 19.31], [3.36, 11.52, 20.11], [4.7, 7.12, 20.93], [3.36, 9.31, 21.61], [4.7, 11.52, 22.43], [-2.02, 8.27, 9.76], [-2.02, 6.43, 12.15]], "top_of_the_easiest_route_A": [[-2.02, 8.16, 0.53], [-0.67, 12.62, 1.35], [-2.02, 10.4, 1.97], [-2.02, 7.1, 23.27], [-0.67, 9.33, 23.89], [-2.02, 11.45, 24.7], [0.67, 1.58, 0.53], [2.02, 6.04, 1.35], [0.67, 3.81, 1.97], [0.67, 0.52, 23.27], [2.02, 2.74, 23.89], [0.67, 4.87, 24.7], [0.67, 8.16, 0.53], [2.02, 12.62, 1.35], [0.67, 10.4, 1.97], [0.67, 7.1, 23.27], [2.02, 9.33, 23.89], [0.67, 11.45, 24.7], [3.36, 8.16, 0.53], [4.7, 12.62, 1.35], [3.36, 10.4, 1.97], [3.36, 7.1, 23.27], [4.7, 9.33, 23.89], [3.36, 11.45, 24.7], [-0.67, 8.24, 2.8], [-2.01, 12.62, 3.62], [-0.67, 10.44, 4.31], [-2.02, 8.26, 5.12], [-0.67, 12.66, 5.93], [-2.01, 10.46, 6.62], [-0.67, 8.28, 7.45], [-2.01, 12.69, 8.26], [-0.68, 10.5, 8.92], [-0.68, 12.76, 10.65], [-2.06, 10.56, 11.16], [-0.68, 8.77, 12.27], [-0.68, 11.54, 13.16], [-2.05, 7.12, 14.01], [-0.67, 9.34, 14.76], [-2.03, 11.49, 15.47], [-0.67, 7.11, 16.3], [-2.03, 9.29, 17.01], [-0.67, 11.48, 17.81], [-2.02, 7.1, 18.6], [-0.67, 9.3, 19.32], [-2.01, 11.49, 20.12], [-0.67, 7.1, 20.92], [-2.01, 9.3, 21.62], [-0.67, 11.51, 22.44], [2.02, 1.66, 2.8], [0.67, 6.04, 3.62], [2.02, 3.86, 4.31], [0.67, 1.68, 5.13], [2.03, 6.08, 5.9], [0.67, 3.88, 6.61], [2.01, 1.7, 7.44], [0.71, 6.1, 8.16], [2.01, 3.92, 8.9], [0.67, 1.72, 9.78], [2.0, 6.17, 10.64], [0.68, 3.92, 11.2], [2.0, 1.82, 12.09], [2.02, 4.92, 13.17], [0.68, 0.5, 13.95], [2.0, 2.72, 14.64], [0.68, 4.87, 15.52], [1.99, 0.51, 16.31], [0.68, 2.7, 17.03], [2.02, 4.9, 17.81], [0.67, 0.51, 18.61], [2.02, 2.72, 19.33], [0.67, 4.92, 20.11], [2.02, 0.52, 20.92], [0.67, 2.71, 21.62], [2.02, 4.93, 22.44], [2.02, 8.24, 2.8], [0.66, 12.62, 3.62], [2.01, 10.44, 4.31], [0.67, 8.26, 5.12], [1.99, 12.66, 5.9], [0.67, 10.46, 6.62], [2.02, 8.28, 7.44], [0.67, 12.69, 8.26], [2.02, 10.5, 8.9], [0.67, 8.33, 9.78], [2.03, 12.75, 10.64], [0.71, 10.56, 11.16], [2.03, 8.4, 12.09], [2.01, 11.51, 13.17], [0.71, 7.12, 14.02], [2.03, 9.3, 14.64], [0.68, 11.48, 15.47], [2.04, 7.09, 16.31], [0.68, 9.29, 17.01], [2.01, 11.48, 17.81], [0.67, 7.1, 18.6], [2.02, 9.3, 19.33], [0.67, 11.49, 20.12], [2.01, 7.11, 20.92], [0.67, 9.29, 21.62], [2.01, 11.51, 22.44], [4.7, 8.24, 2.8], [3.36, 12.63, 3.62], [4.7, 10.44, 4.3], [3.36, 8.26, 5.13], [4.7, 12.67, 5.91], [3.36, 10.46, 6.61], [4.7, 8.27, 7.43], [3.32, 12.69, 8.16], [4.7, 10.46, 8.88], [3.36, 8.3, 9.78], [4.7, 12.63, 10.3], [3.35, 10.5, 11.19], [4.7, 8.4, 12.11], [4.7, 11.22, 13.26], [3.36, 7.09, 13.95], [4.7, 9.19, 14.77], [3.35, 11.46, 15.51], [4.7, 7.07, 16.3], [3.36, 9.28, 17.03], [4.7, 11.49, 17.81], [3.36, 7.09, 18.62], [4.7, 9.3, 19.33], [3.36, 11.5, 20.11], [4.7, 7.11, 20.92], [3.36, 9.3, 21.62], [4.7, 11.51, 22.43], [-2.02, 8.33, 9.78], [-0.66, 6.61, 12.33]]}, "run_times": ["search for forms and paths on the learned potential PET-MAD, 21 runs (107 to 129 atoms): 2 to 856 s each on 8 vCPUs (AMD EPYC, Intel Xeon).", "search for forms and paths on the learned potential PET-MAD, 2 runs (127 to 129 atoms): 1,667 to 1,694 s each on 16 vCPUs (AMD EPYC).", "force constants on the learned potential PET-MAD, from which DFT's optimiser starts, 8 runs (127 to 129 atoms): 43 to 154 s each on 8 vCPUs (AMD EPYC, Intel Xeon).", "r²SCAN relaxations of forms, paths and saddles in the DFT code, 11 runs (127 to 129 atoms): 16 to 134 s each on one H100.", "r²SCAN single point, with a search for lower electronic states, in the DFT code, 23 runs (107 to 129 atoms): 33 to 63 s each on one H100.", "PBEsol stresses of the perfect crystal, for its lattice, in the DFT code (1 atoms): 6 s on 16 vCPUs (AMD EPYC).", "PBEsol single point, with a search for lower electronic states, in the DFT code, 10 runs (127 to 129 atoms): 21 to 27 s each on one H100.", "RPBE stresses of the perfect crystal, for its lattice, in the DFT code (1 atoms): 5 s on 16 vCPUs (AMD EPYC).", "RPBE single point, with a search for lower electronic states, in the DFT code, 10 runs (127 to 129 atoms): 22 to 30 s each on one H100.", "r²SCAN single point, with a search for lower electronic states, in the DFT code, 2 runs (108 to 128 atoms): 39 to 41 s each on one H200.", "PBEsol single point, with a search for lower electronic states, in the DFT code (128 atoms): 24 s on one H200.", "RPBE single point, with a search for lower electronic states, in the DFT code (128 atoms): 21 s on one H200.", "r²SCAN relaxations of forms, paths and saddles in the DFT code, 11 runs (107 to 109 atoms): 252 to 2,412 s each on 8 vCPUs (AMD EPYC, Intel Xeon).", "PBEsol single point, with a search for lower electronic states, in the DFT code, 6 runs (107 to 109 atoms): 139 to 561 s each on 8 vCPUs (AMD EPYC, AMD EPYC 9755).", "RPBE single point, with a search for lower electronic states, in the DFT code, 6 runs (107 to 109 atoms): 259 to 474 s each on 8 vCPUs (AMD EPYC, AMD EPYC 9755)."]}